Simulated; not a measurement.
{"material": "Pnma Cr₃C₂(100) on R3m InSe(0001)", "family": "metals on semiconductors and insulators", "design": {"substrate": "InSe R3m", "film": "Cr3C2", "fit": 1}, "method": "One abrupt interface between two stoichiometric slabs in vacuum, at 0 K, with the film strained to the substrate. Each crystal was relaxed beforehand in r²SCAN+rVV10 in VASP. The learned potential PET-MAD ranked its faces and endings, and with D3 chose the arrangement, and but for a ferromagnet set the film's thinning and inner displacements and each slab's far face, which DFT holds as they are. r²SCAN+rVV10 in our DFT code (PAW, 480 eV, dipole correction) relaxed up to 6 Å on each side of the interface, and the same atoms of each slab alone, for up to three pairs of endings. The values are those of the pair with the highest work of separation less what its two cuts cost in the potential. Band edges are those of the unstrained bulk crystals in HSE06, plus any spin–orbit shift from r²SCAN in VASP, lined up by the atoms' potentials in each slab's middle, and followed to the interface along any field there.", "check_against_measurements": {"summary": "The barriers were compared with published measurements on 249 pairs, whatever face was measured and with a pair's two barriers related by its measured gap, and were 0.45 eV off for electrons and 0.53 for holes (root mean square), with the largest misses on wide gaps. Their differences between two substrates under one metal beat predicting none, though for electrons only narrowly without the gaps of over 5 eV, but those between two metals on one substrate didn't: they were 0.44 eV off against 0.38, though 70% of those measured at 0.2 eV or more had the right sign. The works were compared with those of 62 pairs, mostly from liquid drops on ceramics or glass and then raised by 28% (the median by which the solid metals' calculated surface energies exceed their liquids' measured surface tensions), and were 0.76 J/m² too high on average, most of all on nitrides, SiC and diamond, and their differences were worse than predicting none (1.04 against 0.54 J/m²). The dipole is unchecked. Where two metals' barriers were calculated to differ by 0.65 eV or more, the measured difference was typically a third of that, so a ranking of metals is the calculation's, and may not hold in real contacts. The 25 electron barriers that were calculated at 0.6 eV or less, with 1.5 eV or more for holes, were 0.5 eV too low on average. About a fifth of the library was added after this comparison: most of its magnets, ordered alloys and semimetals, every crystal of over 24 atoms, and those with Pr, Nd or a noble gas. Eleven electron barriers with those metals, seven of them Cr's, were then 0.77 eV off, or 0.43 without Cr on BN, which was 2.2 eV too low. Three more were stopped unfinished.", "properties": {"electron barrier": {"bar": "missed, with an error in a change of substrate of 0.63 eV, against a bar of 0.40 and 1.31 for predicting no change", "least_change_taken_as_resolved": "0.65 eV"}, "hole barrier": {"bar": "missed, with an error in a change of substrate of 0.80 eV, against a bar of 0.40 and 1.71 for predicting no change", "least_change_taken_as_resolved": "0.8 eV"}}, "failed": {"a barrier's change between two metals on one substrate": "an error of 0.44 eV, against a bar of 0.40 and 0.38 for predicting no change", "work of separation": "an error in a change of 1.04 J/m², against a bar of 0.45 and 0.54 for predicting no change"}}, "known_limit": "Against measurements of liquid metals on crystals with a gap, this method's works of separation did worse than predicting no change. They are those of ideal, clean faces, and can be many times the measured ones, above all on diamond, SiC and nitrides. Where a line on other endings gives only their values, their warnings weren't printed. Such an ending may have a field, charge in its bands, next to no gap or rearranged atoms, as about half of those in a test of junctions did. Our DFT code often warns that a k-mesh, which is shifted off Γ, lacks the crystal's symmetry. For 107 bulk crystals with that warning, the HSE06 gaps were within 0.1 eV of VASP's. Its effect on the slabs is untested.", "warnings": ["Nothing tests whether the two crystals would react, or whether this interface could be grown. Other faces, endings or oxygen contents can give very different values."], "caution": "Some of these results are doubtful; see the notes after them.", "substrate": {"formula": "InSe", "space_group": "R3m", "lattice_lengths_A": [4.022, 4.022, 25.297], "face": "(0001)", "cells_in_the_ending": 1, "outer_planes_before_relaxing": "Se, In at 1.3 Å", "hse06_gap_eV": 1.12, "spin_orbit_coupling_included": true, "bare_ionisation_energy_eV": 5.68, "bare_electron_affinity_eV": 4.55}, "film": {"formula": "Cr3C2", "space_group": "Pnma", "lattice_lengths_A": [5.432, 2.79, 11.383], "face": "(100)", "cells_in_the_ending": 1, "outer_planes_before_relaxing": "Cr₂, CrC at 0.7 Å, CrC at 1.2 Å, CrC at 1.6 Å", "bare_work_function_eV": 4.54}, "fit": "4 cells of Cr₃C₂(100) on 9 of InSe(0001), with [010] along [41-50], in 126.1 Å² and 268 atoms; the film is strained by +4.4% and −4.9% in the plane and +0.1% along its normal", "values": {"electron_barrier_eV": 0.52, "hole_barrier_eV": 0.6, "work_of_separation_J_per_m2": 1.6, "shortest_distance_across_A": 2.31, "interface_dipole_eV": -0.54}, "standard_errors": {}, "definitions": {"electron_barrier_eV": "The substrate's conduction edge less the Fermi level.", "hole_barrier_eV": "The Fermi level less the substrate's valence edge.", "work_of_separation_J_per_m2": "The energy to part the interface into two relaxed slabs, with the film still strained.", "shortest_distance_across_A": "The shortest distance between an atom of the substrate and one of the film.", "interface_dipole_eV": "How far joining raises the film's levels against the substrate's, from where a common vacuum level puts them."}, "search": ["the learned potential PET-MAD, with D3's dispersion, relaxed 48 placings of 3 pairs of endings, and has a work of separation of 1.69 J/m² for this one", "InSe ends, before relaxing and in one cell of its face, in Se, In at 1.3 Å", "Cr₃C₂ ends, before relaxing and in one cell of its face, in Cr₂, CrC at 0.7 Å, CrC at 1.2 Å, CrC at 1.6 Å"], "other_endings": ["in the same DFT with Cr₃C₂ ending in Cr, CrC at 0.6 Å, CrC at 1.1 Å, CrC at 1.5 Å, which ranks 0.06 J/m² behind: electron barrier 0.46 eV, hole barrier 0.67 eV, dipole −0.87 eV and work of separation 1.42 J/m²", "in the same DFT with Cr₃C₂ ending in CrC, CrC at 0.6 Å, CrC at 1.0 Å, CrC at 1.5 Å, which ranks 0.85 J/m² behind: electron barrier 0.01 eV, hole barrier 1.12 eV, dipole +0.04 eV and work of separation 0.75 J/m²"], "bonding": "shortest distance across 2.31 Å (Cr–Se, the film's atom first); contacts within 1.17 times their covalent radii and 0.7 Å of both atoms' shortest: Cr–Se 15.9 per nm² at 2.31–2.63 Å, C–In 1.6 per nm² at 2.52–2.55 Å, Cr–In 5.6 per nm² at 2.70–3.02 Å", "structure": {"cell_A": [[-2.011, 10.449, 0.0], [-12.066, 0.0, 0.0], [0.0, 0.0, 48.0]], "symbols": "Se In In Se Se In In Se Se In In Se Se In In Se Se In In Se Se In In Se Se In In Se Se In In Se Se In In Se Se In In Se Se In In Se Se In In Se Se In In Se Se In In Se Se In In Se Se In In Se Se In In Se Se In In Se Se In In Se Se In In Se Se In In Se Se In In Se Se In In Se Se In In Se Se In In Se Se In In Se Se In In Se C Cr Cr C C Cr Cr C Cr Cr C Cr Cr C C Cr Cr C Cr Cr C Cr Cr C C Cr Cr C Cr Cr C Cr Cr C C Cr Cr C Cr Cr C Cr Cr C C Cr Cr C Cr Cr C Cr Cr C C Cr Cr C Cr Cr C Cr Cr C C Cr Cr C Cr Cr C Cr Cr C C Cr Cr C Cr Cr C Cr Cr C C Cr Cr C Cr Cr C Cr Cr C C Cr Cr C Cr Cr C Cr Cr C C Cr Cr C Cr Cr C Cr Cr C C Cr Cr C Cr Cr C Cr Cr C C Cr Cr C Cr Cr C Cr Cr C C Cr Cr C Cr Cr C Cr Cr C C Cr Cr C Cr Cr C Cr Cr C C Cr Cr C Cr Cr", "substrate_atoms": 108, "positions_from_the_learned_potential_A": [[-6.03, 3.49, 7.06], [-8.04, 2.33, 8.33], [-8.04, 2.32, 11.13], [-4.02, 0.0, 12.4], [-8.04, 2.32, 15.5], [-6.03, 1.16, 16.77], [-6.03, 1.16, 19.56], [-8.04, 2.32, 20.83], [-6.03, 1.16, 23.93], [-10.07, 10.43, 25.24], [-9.78, 3.13, 28.09], [-5.79, 1.45, 28.94], [-8.04, 6.97, 7.06], [-10.05, 5.81, 8.33], [-10.06, 5.81, 11.13], [-6.03, 3.48, 12.4], [-10.06, 5.81, 15.5], [-8.04, 4.64, 16.77], [-8.04, 4.64, 19.56], [-10.06, 5.81, 20.83], [-8.04, 4.64, 23.93], [-10.05, 3.49, 25.22], [-10.29, 6.22, 27.78], [-7.65, 4.92, 29.06], [-8.04, 0.01, 7.06], [-12.06, 9.29, 8.33], [-12.07, 9.29, 11.13], [-8.04, 6.97, 12.4], [-12.07, 9.29, 15.5], [-10.06, 8.13, 16.77], [-10.06, 8.13, 19.56], [-12.07, 9.29, 20.83], [-10.06, 8.13, 23.93], [-12.05, 6.96, 25.31], [-2.56, 10.04, 27.79], [-9.5, 8.59, 29.03], [-2.01, 3.49, 7.06], [-4.02, 2.33, 8.33], [-4.02, 2.32, 11.13], [-0.0, 0.0, 12.4], [-4.02, 2.32, 15.5], [-2.01, 1.16, 16.77], [-2.01, 1.16, 19.56], [-4.02, 2.32, 20.83], [-2.01, 1.16, 23.93], [-6.03, 10.43, 25.08], [-5.55, 3.81, 27.77], [-2.34, 1.0, 29.09], [-4.02, 6.97, 7.06], [-6.03, 5.81, 8.33], [-6.03, 5.81, 11.13], [-2.01, 3.48, 12.4], [-6.03, 5.81, 15.5], [-4.02, 4.64, 16.77], [-4.02, 4.64, 19.56], [-6.03, 5.81, 20.83], [-4.02, 4.64, 23.93], [-6.04, 3.51, 25.08], [-6.34, 7.76, 29.25], [-3.53, 4.54, 29.3], [-4.02, 0.01, 7.06], [-8.04, 9.29, 8.33], [-8.04, 9.29, 11.13], [-4.02, 6.97, 12.4], [-8.04, 9.29, 15.5], [-6.03, 8.13, 16.77], [-6.03, 8.13, 19.56], [-8.04, 9.29, 20.83], [-6.03, 8.13, 23.93], [-8.07, 6.97, 25.52], [-8.21, 0.68, 28.07], [-3.61, 8.06, 29.16], [-10.05, 3.49, 7.06], [-12.06, 2.33, 8.33], [-12.07, 2.32, 11.13], [-8.04, 0.0, 12.4], [-12.07, 2.32, 15.5], [-10.06, 1.16, 16.77], [-10.06, 1.16, 19.56], [-12.07, 2.32, 20.83], [-10.06, 1.16, 23.93], [-14.07, 10.42, 25.1], [-1.62, 3.24, 27.87], [-10.76, 0.12, 29.64], [-12.06, 6.97, 7.06], [-2.01, 5.81, 8.33], [-2.01, 5.81, 11.13], [-10.06, 3.48, 12.4], [-2.01, 5.81, 15.5], [-12.07, 4.64, 16.77], [-12.07, 4.64, 19.56], [-2.01, 5.81, 20.83], [-12.07, 4.64, 23.93], [-2.01, 3.5, 25.11], [-2.19, 6.42, 27.49], [-11.93, 3.75, 29.87], [-12.06, 0.01, 7.06], [-4.02, 9.29, 8.33], [-4.02, 9.29, 11.13], [-12.07, 6.97, 12.4], [-4.02, 9.29, 15.5], [-2.01, 8.13, 16.77], [-2.01, 8.13, 19.56], [-4.02, 9.29, 20.83], [-2.01, 8.13, 23.93], [-4.06, 7.0, 25.32], [-6.28, 10.08, 27.77], [-12.54, 6.88, 29.85], [-11.89, 1.27, 40.76], [-1.45, 2.29, 40.94], [-4.41, 0.21, 40.46], [-2.52, 0.71, 40.39], [-9.21, 3.28, 40.18], [-11.08, 2.81, 39.9], [-9.06, 10.08, 39.79], [-5.78, 1.28, 39.73], [-3.25, 1.91, 39.04], [-0.81, 1.04, 38.91], [-10.53, 1.59, 38.32], [-9.28, 3.24, 38.24], [-5.14, 0.08, 38.07], [-9.11, 10.07, 37.8], [-1.65, 2.21, 37.52], [-11.7, 2.7, 37.22], [-2.78, 0.62, 36.97], [-4.58, 1.57, 36.86], [-6.88, 1.05, 36.38], [-9.41, 1.85, 36.18], [-11.79, 1.3, 35.67], [-1.48, 2.27, 35.51], [-4.61, 0.19, 35.3], [-2.61, 0.66, 34.97], [-9.2, 3.27, 34.79], [-11.16, 2.8, 34.53], [-9.06, 10.1, 34.3], [-5.82, 1.28, 34.23], [-3.35, 1.85, 33.59], [-0.91, 1.02, 33.37], [-10.61, 1.57, 32.96], [-9.34, 3.23, 32.73], [-5.14, 0.09, 32.64], [-9.15, 10.09, 32.27], [-1.75, 2.21, 32.13], [-11.75, 2.71, 31.92], [-2.75, 0.63, 31.46], [-4.36, 1.63, 31.79], [-7.12, 1.04, 30.88], [-9.28, 1.82, 30.65], [-12.39, 3.89, 40.76], [-1.96, 4.9, 40.94], [-4.91, 2.83, 40.46], [-3.03, 3.33, 40.39], [-9.71, 5.9, 40.18], [-11.58, 5.42, 39.9], [-7.55, 2.25, 39.79], [-6.29, 3.89, 39.73], [-3.75, 4.53, 39.04], [-1.32, 3.66, 38.91], [-11.03, 4.21, 38.32], [-9.78, 5.85, 38.24], [-5.65, 2.69, 38.07], [-7.6, 2.23, 37.8], [-2.15, 4.83, 37.52], [-12.21, 5.31, 37.22], [-3.29, 3.23, 36.97], [-5.08, 4.18, 36.86], [-7.38, 3.66, 36.38], [-9.92, 4.46, 36.18], [-12.29, 3.92, 35.66], [-1.99, 4.87, 35.51], [-5.12, 2.79, 35.31], [-3.12, 3.28, 34.98], [-9.69, 5.89, 34.79], [-11.67, 5.42, 34.48], [-7.57, 2.25, 34.32], [-6.33, 3.89, 34.26], [-3.9, 4.46, 33.58], [-1.39, 3.65, 33.37], [-11.12, 4.19, 32.96], [-9.83, 5.81, 32.73], [-5.67, 2.67, 32.7], [-7.65, 2.21, 32.3], [-2.2, 4.83, 32.11], [-12.22, 5.31, 31.75], [-3.33, 3.29, 31.5], [-5.08, 4.17, 31.69], [-7.24, 3.69, 31.08], [-9.68, 4.5, 30.57], [-12.9, 6.5, 40.76], [-2.46, 7.52, 40.94], [-5.41, 5.44, 40.46], [-3.53, 5.94, 40.39], [-10.21, 8.51, 40.18], [-12.09, 8.03, 39.9], [-8.06, 4.86, 39.79], [-6.79, 6.5, 39.73], [-4.25, 7.14, 39.04], [-1.82, 6.27, 38.91], [-11.54, 6.82, 38.32], [-10.28, 8.46, 38.24], [-6.15, 5.3, 38.07], [-8.11, 4.84, 37.8], [-2.65, 7.44, 37.52], [-12.71, 7.92, 37.22], [-3.79, 5.85, 36.97], [-5.59, 6.79, 36.86], [-7.89, 6.27, 36.38], [-10.42, 7.07, 36.18], [-12.79, 6.53, 35.66], [-2.5, 7.48, 35.51], [-5.62, 5.41, 35.32], [-3.62, 5.89, 34.98], [-10.18, 8.5, 34.82], [-12.17, 8.03, 34.52], [-8.06, 4.87, 34.33], [-6.81, 6.52, 34.24], [-4.39, 7.07, 33.6], [-1.9, 6.23, 33.39], [-11.6, 6.8, 32.92], [-10.33, 8.46, 32.77], [-6.17, 5.32, 32.72], [-8.14, 4.82, 32.31], [-2.8, 7.37, 32.18], [-12.76, 7.9, 31.92], [-3.86, 5.77, 31.52], [-5.62, 6.77, 31.49], [-7.68, 6.27, 31.04], [-10.35, 7.13, 30.8], [-13.4, 9.11, 40.76], [-2.96, 10.13, 40.94], [-5.92, 8.05, 40.46], [-4.03, 8.55, 40.39], [-8.7, 0.67, 40.18], [-10.58, 0.19, 39.9], [-8.56, 7.47, 39.79], [-7.29, 9.11, 39.73], [-4.76, 9.75, 39.04], [-2.32, 8.88, 38.91], [-12.04, 9.43, 38.32], [-8.77, 0.63, 38.24], [-6.65, 7.92, 38.07], [-8.61, 7.45, 37.8], [-3.15, 10.05, 37.52], [-11.2, 0.08, 37.22], [-4.29, 8.46, 36.97], [-6.09, 9.41, 36.86], [-8.39, 8.88, 36.38], [-10.92, 9.69, 36.18], [-13.3, 9.14, 35.66], [-3.0, 10.1, 35.5], [-6.13, 8.03, 35.31], [-4.13, 8.51, 34.97], [-8.68, 0.65, 34.82], [-10.67, 0.19, 34.54], [-8.56, 7.48, 34.3], [-7.3, 9.13, 34.2], [-4.89, 9.68, 33.57], [-2.42, 8.85, 33.38], [-12.12, 9.42, 32.95], [-8.84, 0.63, 32.82], [-6.64, 7.92, 32.67], [-8.64, 7.46, 32.25], [-3.25, 10.01, 32.12], [-11.23, 0.09, 31.91], [-4.3, 8.4, 31.51], [-6.05, 9.42, 31.54], [-8.25, 8.9, 31.03], [-10.79, 9.76, 30.75]], "relaxed_positions_A": [[-6.03, 3.49, 7.06], [-8.04, 2.33, 8.33], [-8.04, 2.32, 11.13], [-4.02, 0.0, 12.4], [-8.04, 2.32, 15.5], [-6.03, 1.16, 16.77], [-6.03, 1.16, 19.56], [-8.04, 2.32, 20.83], [-6.03, 1.16, 23.93], [-10.07, 10.41, 25.25], [-9.74, 3.12, 28.12], [-5.78, 1.4, 28.94], [-8.04, 6.97, 7.06], [-10.05, 5.81, 8.33], [-10.06, 5.81, 11.13], [-6.03, 3.48, 12.4], [-10.06, 5.81, 15.5], [-8.04, 4.64, 16.77], [-8.04, 4.64, 19.56], [-10.06, 5.81, 20.83], [-8.04, 4.64, 23.93], [-10.05, 3.49, 25.24], [-10.27, 6.21, 27.81], [-7.67, 4.95, 29.1], [-8.04, 0.01, 7.06], [-12.06, 9.29, 8.33], [-12.07, 9.29, 11.13], [-8.04, 6.97, 12.4], [-12.07, 9.29, 15.5], [-10.06, 8.13, 16.77], [-10.06, 8.13, 19.56], [-12.07, 9.29, 20.83], [-10.06, 8.13, 23.93], [-12.04, 6.97, 25.35], [-2.56, 10.09, 27.77], [-9.51, 8.61, 29.08], [-2.01, 3.49, 7.06], [-4.02, 2.33, 8.33], [-4.02, 2.32, 11.13], [0.0, 0.0, 12.4], [-4.02, 2.32, 15.5], [-2.01, 1.16, 16.77], [-2.01, 1.16, 19.56], [-4.02, 2.32, 20.83], [-2.01, 1.16, 23.93], [-6.03, 10.44, 25.07], [-5.59, 3.76, 27.8], [-2.33, 1.05, 29.08], [-4.02, 6.97, 7.06], [-6.03, 5.81, 8.33], [-6.03, 5.81, 11.13], [-2.01, 3.48, 12.4], [-6.03, 5.81, 15.5], [-4.02, 4.64, 16.77], [-4.02, 4.64, 19.56], [-6.03, 5.81, 20.83], [-4.02, 4.64, 23.93], [-6.05, 3.5, 25.08], [-6.35, 7.85, 29.34], [-3.55, 4.57, 29.29], [-4.02, 0.01, 7.06], [-8.04, 9.29, 8.33], [-8.04, 9.29, 11.13], [-4.02, 6.97, 12.4], [-8.04, 9.29, 15.5], [-6.03, 8.13, 16.77], [-6.03, 8.13, 19.56], [-8.04, 9.29, 20.83], [-6.03, 8.13, 23.93], [-8.08, 6.98, 25.53], [-8.21, 0.67, 28.07], [-3.57, 8.11, 29.18], [-10.05, 3.49, 7.06], [-12.06, 2.33, 8.33], [-12.07, 2.32, 11.13], [-8.04, 0.0, 12.4], [-12.07, 2.32, 15.5], [-10.06, 1.16, 16.77], [-10.06, 1.16, 19.56], [-12.07, 2.32, 20.83], [-10.06, 1.16, 23.93], [-14.06, 10.42, 25.08], [-1.63, 3.29, 27.86], [-10.78, 0.13, 29.66], [-12.06, 6.97, 7.06], [-2.01, 5.81, 8.33], [-2.01, 5.81, 11.13], [-10.06, 3.48, 12.4], [-2.01, 5.81, 15.5], [-12.07, 4.64, 16.77], [-12.07, 4.64, 19.56], [-2.01, 5.81, 20.83], [-12.07, 4.64, 23.93], [-2.0, 3.5, 25.08], [-2.27, 6.47, 27.46], [-11.93, 3.74, 29.9], [-12.06, 0.01, 7.06], [-4.02, 9.29, 8.33], [-4.02, 9.29, 11.13], [-12.07, 6.97, 12.4], [-4.02, 9.29, 15.5], [-2.01, 8.13, 16.77], [-2.01, 8.13, 19.56], [-4.02, 9.29, 20.83], [-2.01, 8.13, 23.93], [-4.07, 7.0, 25.28], [-6.23, 10.07, 27.73], [-12.54, 6.84, 29.88], [-11.84, 1.26, 40.8], [-1.4, 2.28, 40.99], [-4.36, 0.21, 40.51], [-2.47, 0.7, 40.44], [-9.15, 3.27, 40.22], [-11.03, 2.8, 39.95], [-9.01, 10.07, 39.83], [-5.73, 1.27, 39.77], [-3.19, 1.9, 39.08], [-0.76, 1.04, 38.95], [-10.48, 1.58, 38.36], [-9.22, 3.23, 38.28], [-5.09, 0.07, 38.11], [-9.06, 10.06, 37.84], [-1.59, 2.21, 37.56], [-11.65, 2.69, 37.26], [-2.73, 0.61, 37.01], [-4.53, 1.56, 36.9], [-6.83, 1.04, 36.42], [-9.36, 1.84, 36.23], [-11.74, 1.29, 35.72], [-1.43, 2.26, 35.55], [-4.56, 0.19, 35.32], [-2.56, 0.65, 35.02], [-9.14, 3.26, 34.84], [-11.1, 2.81, 34.62], [-9.01, 10.1, 34.34], [-5.78, 1.26, 34.25], [-3.27, 1.85, 33.65], [-0.86, 1.0, 33.43], [-10.62, 1.55, 33.04], [-9.32, 3.21, 32.79], [-5.1, 0.05, 32.67], [-9.12, 10.06, 32.33], [-1.7, 2.19, 32.16], [-11.7, 2.71, 31.96], [-2.73, 0.61, 31.51], [-4.32, 1.6, 31.84], [-7.18, 0.99, 30.88], [-9.24, 1.82, 30.64], [-12.34, 3.88, 40.8], [-1.9, 4.9, 40.99], [-4.86, 2.82, 40.51], [-2.97, 3.32, 40.44], [-9.66, 5.89, 40.22], [-11.53, 5.41, 39.95], [-7.5, 2.24, 39.83], [-6.23, 3.88, 39.77], [-3.7, 4.52, 39.08], [-1.26, 3.65, 38.95], [-10.98, 4.2, 38.36], [-9.72, 5.84, 38.28], [-5.59, 2.68, 38.11], [-7.55, 2.22, 37.84], [-2.1, 4.82, 37.56], [-12.15, 5.3, 37.26], [-3.23, 3.22, 37.01], [-5.03, 4.17, 36.9], [-7.33, 3.65, 36.42], [-9.86, 4.45, 36.23], [-12.25, 3.91, 35.72], [-1.94, 4.88, 35.54], [-5.06, 2.79, 35.31], [-3.06, 3.27, 35.01], [-9.64, 5.88, 34.84], [-11.6, 5.41, 34.58], [-7.51, 2.24, 34.35], [-6.29, 3.87, 34.29], [-3.81, 4.46, 33.64], [-1.37, 3.63, 33.43], [-11.12, 4.18, 33.03], [-9.8, 5.8, 32.78], [-5.65, 2.65, 32.69], [-7.65, 2.18, 32.34], [-2.19, 4.81, 32.17], [-12.2, 5.29, 31.8], [-3.27, 3.26, 31.55], [-4.98, 4.17, 31.8], [-7.27, 3.65, 31.12], [-9.66, 4.46, 30.62], [-12.84, 6.49, 40.8], [-2.41, 7.51, 40.99], [-5.36, 5.43, 40.51], [-3.48, 5.93, 40.44], [-10.16, 8.5, 40.22], [-12.03, 8.02, 39.95], [-8.0, 4.85, 39.83], [-6.74, 6.49, 39.77], [-4.2, 7.13, 39.08], [-1.77, 6.26, 38.95], [-11.48, 6.81, 38.36], [-10.23, 8.45, 38.28], [-6.1, 5.29, 38.11], [-8.05, 4.83, 37.84], [-2.6, 7.43, 37.56], [-12.66, 7.91, 37.26], [-3.74, 5.84, 37.01], [-5.53, 6.78, 36.9], [-7.83, 6.26, 36.42], [-10.37, 7.06, 36.23], [-12.75, 6.52, 35.71], [-2.45, 7.48, 35.54], [-5.58, 5.4, 35.35], [-3.58, 5.88, 35.02], [-10.13, 8.49, 34.85], [-12.1, 8.02, 34.61], [-8.01, 4.85, 34.37], [-6.76, 6.5, 34.27], [-4.35, 7.07, 33.64], [-1.87, 6.24, 33.42], [-11.59, 6.78, 33.0], [-10.29, 8.43, 32.83], [-6.15, 5.3, 32.73], [-8.12, 4.82, 32.35], [-2.83, 7.38, 32.24], [-12.71, 7.88, 31.95], [-3.82, 5.78, 31.57], [-5.62, 6.76, 31.49], [-7.66, 6.27, 31.08], [-10.33, 7.13, 30.8], [-13.35, 9.1, 40.8], [-2.91, 10.12, 40.99], [-5.86, 8.04, 40.51], [-3.98, 8.54, 40.44], [-8.65, 0.66, 40.22], [-10.53, 0.18, 39.95], [-8.51, 7.46, 39.83], [-7.24, 9.11, 39.77], [-4.7, 9.74, 39.08], [-2.27, 8.87, 38.95], [-11.99, 9.42, 38.36], [-8.72, 0.62, 38.28], [-6.6, 7.91, 38.11], [-8.56, 7.44, 37.84], [-3.1, 10.04, 37.56], [-11.15, 0.07, 37.26], [-4.24, 8.45, 37.01], [-6.04, 9.4, 36.9], [-8.34, 8.87, 36.42], [-10.87, 9.68, 36.23], [-13.26, 9.13, 35.71], [-2.95, 10.09, 35.54], [-6.09, 8.03, 35.35], [-4.09, 8.49, 35.02], [-8.63, 0.64, 34.86], [-10.61, 0.19, 34.63], [-8.51, 7.47, 34.37], [-7.25, 9.13, 34.23], [-4.82, 9.68, 33.63], [-2.38, 8.84, 33.4], [-12.09, 9.4, 32.99], [-8.83, 0.61, 32.86], [-6.59, 7.91, 32.77], [-8.6, 7.45, 32.33], [-3.26, 10.0, 32.18], [-11.19, 0.08, 31.95], [-4.35, 8.42, 31.52], [-6.19, 9.35, 31.39], [-8.24, 8.88, 31.08], [-10.86, 9.72, 30.82]], "largest_force_eV_per_A": 0.055}, "notes_on_the_results": {"warnings": ["The interface has rearranged, moving an atom of Se in InSe by 2.5 Å. The work includes that, and another search could end elsewhere."]}, "run_times": ["structure search with the learned potential PET-MAD and D3 (268 atoms): 710 s on 16 vCPUs (AMD EPYC).", "r²SCAN+rVV10 potentials and edges of a bulk crystal in our DFT code (4 atoms): 8 s on 16 vCPUs (Intel Xeon).", "HSE06 band edges of a bulk crystal in our DFT code (4 atoms): 13 s on 16 vCPUs (AMD EPYC).", "r²SCAN+rVV10 relaxation of a slab in our DFT code, 9 runs (108 to 268 atoms): 89 to 4,588 s each on 16 vCPUs (AMD EPYC, Intel Xeon).", "r²SCAN+rVV10 single point of a slab in our DFT code, 3 runs (268 atoms): 778 to 1,084 s each on 60 vCPUs (AMD EPYC).", "r²SCAN+rVV10 single point of a slab in our DFT code, 4 runs (108 to 160 atoms): 235 to 564 s each on 16 vCPUs (AMD EPYC, Intel Xeon)."]}